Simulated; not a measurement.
{"property": "energy of slip along a plane", "host": "Os", "host_structure": "hcp", "slip": "slip by 1/3[-1 2 -1 0] on (1 0 -1 1)", "series": ["The slip by 1/3[-1 2 -1 0] on (1 0 -1 1) in hcp crystals", "Slip in hcp Os"], "definition": "It's the generalised stacking-fault energy: the excess over the perfect crystal, for each unit of area, as the crystal above a plane slips on that below. Its highest value is the unstable fault energy, and isn't a dislocation's Peierls barrier. On the straight path the atoms and the cell relax only along the normal. Its second half mirrors its first. On the free path they also relax sideways, at right angles to the vector. No atom relaxes along the vector, and the plane keeps its smallest cell, so a lower route may exist.", "method": "r²SCAN, with plane waves and PAW, in a leaning periodic cell of 22 atoms with no vacuum, and one slip plane in its 23 Å. The learned potential PET-MAD mapped 121 shifts, up to 1.0 Å to either side of the straight path. Its lowest route gave the free path's starts. The plane waves faded out smoothly about a cutoff of 540 eV, with Gaussian smearing of 0.2 eV, and energies are taken to zero width. It was relaxed on 12×7×1 k-points, and its energy is on 20×11×2. The DFT code's search for lower electronic states ran on each final structure, and included magnetic ones. PBEsol, RPBE and LDA repeated the highest points as single points on r²SCAN's structures, at 330, 330 and 330 eV. The structures were scaled by 0.997 for PBEsol, 1.010 for RPBE and 0.992 for LDA, which brings the pure host to that functional's own volume. There is no spin–orbit coupling, and no vibration or temperature. Neighbours are listed out to 3.26 Å, or to 1.22 times the nearest one's distance if that is more.", "known_errors": "The energy of slip hasn't been checked against measurements. Cells half as long again moved six curves' tops by 0.3% on average. A search on a wider grid, with about four times the points, found no lower unbroken path for any of 20 curves drawn at random.", "geometry_r2SCAN": {"vector_in_the_printed_cells_ang": [-2.738, 0.0, 0.0], "its_length_ang": 2.738, "gap_between_the_atomic_planes_ang": 1.732}, "straight_path": {"highest_energy_mJ_per_m2": {"r2SCAN": 2219, "PBEsol": 2271, "RPBE": 2026, "LDA": 2290}, "agreement": "The methods agree on the sign. They span 264, or 12% of their mean size.", "its_share_of_the_vector": 0.5, "steepest_slope_r2SCAN_GPa": 29.93, "curve_r2SCAN": {"share_of_the_vector": [0.1, 0.2, 0.3, 0.4, 0.5], "energy_mJ_per_m2": [418, 1207, 1796, 2120, 2219], "restoring_stress_GPa": [26.79, 26.43, 16.47, 7.38, -0.01], "expansion_along_the_normal_ang": [0.03, 0.11, 0.18, 0.22, 0.24], "shortest_distance_across_the_plane_ang": ["Os–Os 2.59", "Os–Os 2.57", "Os–Os 2.57", "Os–Os 2.56", "Os–Os 2.55"]}, "at_the_highest_point_r2SCAN": {"on_the_coarser_mesh_mJ_per_m2": 2272, "nearest_inequivalent_atoms": [{"element": "Os", "height_ang": -5.48, "neighbours_ang": "5 Os at 2.675, 1 Os at 2.706, 2 Os at 2.718, 2 Os at 2.738, 2 Os at 2.746", "bader_charge_e": 0.0}, {"element": "Os", "height_ang": -5.15, "neighbours_ang": "2 Os at 2.666, 4 Os at 2.674, 2 Os at 2.731, 2 Os at 2.738, 2 Os at 2.773", "bader_charge_e": 0.0}, {"element": "Os", "height_ang": -3.43, "neighbours_ang": "1 Os at 2.653, 2 Os at 2.666, 3 Os at 2.684, 2 Os at 2.718, 2 Os at 2.738, 2 Os at 2.780", "bader_charge_e": 0.0}, {"element": "Os", "height_ang": -3.02, "neighbours_ang": "4 Os at 2.673, 3 Os at 2.684, 1 Os at 2.706, 2 Os at 2.738, 2 Os at 2.773", "bader_charge_e": 0.0}, {"element": "Os", "height_ang": -1.3, "neighbours_ang": "1 Os at 2.589, 3 Os at 2.667, 2 Os at 2.672, 2 Os at 2.738, 2 Os at 2.780, 2 Os at 3.141", "bader_charge_e": 0.01}, {"element": "Os", "height_ang": -1.03, "neighbours_ang": "1 Os at 2.553, 1 Os at 2.589, 1 Os at 2.653, 3 Os at 2.667, 2 Os at 2.674, 2 Os at 2.738", "bader_charge_e": -0.02}], "cell_ang": [[2.738, 0.0, 0.0], [1.369, 4.926, 0.0], [-1.369, -2.221, 23.098]], "atoms_ang": ["Os 1.369 2.849 0.854", "Os 2.738 0.576 1.199", "Os 2.738 3.990 2.928", "Os 1.369 1.717 3.283", "Os 0.000 0.206 5.017", "Os 2.738 2.859 5.351", "Os 1.369 1.347 7.068", "Os 1.369 4.001 7.475", "Os 2.738 2.489 9.201", "Os 1.369 0.216 9.468", "Os 2.738 3.630 11.526", "Os 1.369 1.358 11.792", "Os 0.000 -0.154 13.518", "Os 2.738 2.499 13.925", "Os 1.369 0.988 15.642", "Os 0.000 -1.285 15.976", "Os 2.738 2.129 17.710", "Os 1.369 -0.144 18.065", "Os 0.000 -1.655 19.794", "Os 0.000 0.998 20.139", "Os 1.369 -0.514 21.873", "Os 1.369 2.140 22.218"]}}, "free_path": {"highest_energy_mJ_per_m2": {"r2SCAN": 1944, "PBEsol": 2024, "RPBE": 1790, "LDA": 2047}, "agreement": "The methods agree on the sign. They span 257, or 13% of their mean size.", "its_share_of_the_vector": 0.46, "curve_r2SCAN": {"share_of_the_vector": [0.1, 0.2, 0.3, 0.4, 0.46, 0.5, 0.6, 0.7, 0.8, 0.9], "energy_mJ_per_m2": [415, 1170, 1711, 1929, 1944, 1943, 1928, 1709, 1169, 415], "restoring_stress_GPa": [26.27, 24.82, 14.08, 2.53, -0.07, -0.03, -2.56, -14.04, -24.76, -26.27], "expansion_along_the_normal_ang": [0.03, 0.1, 0.16, 0.19, 0.19, 0.19, 0.19, 0.16, 0.1, 0.03], "move_to_the_side_ang": [0.02, -0.01, -0.09, -0.2, -0.24, -0.25, -0.2, -0.09, -0.02, 0.02], "shortest_distance_across_the_plane_ang": ["Os–Os 2.59", "Os–Os 2.55", "Os–Os 2.50", "Os–Os 2.44", "Os–Os 2.42", "Os–Os 2.41", "Os–Os 2.44", "Os–Os 2.50", "Os–Os 2.55", "Os–Os 2.59"]}, "at_the_highest_point_r2SCAN": {"on_the_coarser_mesh_mJ_per_m2": 1977, "nearest_inequivalent_atoms": [{"element": "Os", "height_ang": -5.45, "neighbours_ang": "2 Os at 2.667, 3 Os at 2.681, 3 Os at 2.721, 2 Os at 2.738, 2 Os at 2.748", "bader_charge_e": 0.0}, {"element": "Os", "height_ang": -5.13, "neighbours_ang": "2 Os at 2.653, 3 Os at 2.668, 1 Os at 2.680, 2 Os at 2.726, 2 Os at 2.738, 2 Os at 2.778", "bader_charge_e": 0.0}, {"element": "Os", "height_ang": -3.41, "neighbours_ang": "1 Os at 2.641, 1 Os at 2.648, 2 Os at 2.653, 2 Os at 2.721, 2 Os at 2.727, 2 Os at 2.738, 2 Os at 2.794", "bader_charge_e": 0.0}, {"element": "Os", "height_ang": -2.99, "neighbours_ang": "2 Os at 2.634, 1 Os at 2.641, 1 Os at 2.721, 2 Os at 2.727, 2 Os at 2.738, 2 Os at 2.750, 2 Os at 2.778", "bader_charge_e": -0.02}, {"element": "Os", "height_ang": -1.2, "neighbours_ang": "2 Os at 2.600, 1 Os at 2.710, 1 Os at 2.725, 2 Os at 2.738, 2 Os at 2.750, 2 Os at 2.794, 1 Os at 2.804, 1 Os at 2.909", "bader_charge_e": -0.01}, {"element": "Os", "height_ang": -1.04, "neighbours_ang": "1 Os at 2.417, 2 Os at 2.600, 2 Os at 2.634, 1 Os at 2.648, 1 Os at 2.711, 1 Os at 2.725, 2 Os at 2.738", "bader_charge_e": 0.01}], "cell_ang": [[2.738, 0.0, 0.0], [1.369, 4.926, 0.0], [-1.26, -1.982, 23.056]], "atoms_ang": ["Os 1.369 2.840 0.965", "Os 2.738 0.568 1.307", "Os 2.738 3.982 3.036", "Os 1.369 1.706 3.393", "Os 0.000 0.191 5.131", "Os 2.738 2.851 5.453", "Os 1.369 1.362 7.171", "Os 1.369 3.968 7.597", "Os 2.738 2.384 9.381", "Os 1.369 0.179 9.540", "Os 2.848 3.895 11.629", "Os 1.479 1.689 11.788", "Os 0.110 0.106 13.572", "Os 2.848 2.712 13.998", "Os 1.479 1.222 15.715", "Os 0.110 -1.043 16.038", "Os 2.848 2.368 17.776", "Os 1.479 0.091 18.133", "Os 0.110 -1.420 19.862", "Os 0.110 1.233 20.204", "Os 1.479 -0.280 21.939", "Os 1.479 2.372 22.286"]}}, "perfect_crystal_r2SCAN": {"space_group": "P6_3/mmc (194)", "unstrained_cell_to_which_the_indices_refer": {"a_ang": 2.738, "b_ang": 2.738, "c_ang": 4.318, "alpha": 90.0, "beta": 90.0, "gamma": 120.0}, "bulk_modulus_at_fixed_shape_and_sites_GPa": 427, "atoms": [{"element": "Os", "neighbours_ang": "6 Os at 2.676, 6 Os at 2.738", "bader_charge_e": 0.0}]}, "run_times": ["r²SCAN relaxation of the perfect crystal, in the DFT code (2 atoms): 24 s on 8 vCPUs (AMD EPYC).", "a search of paths of slip on the learned potential PET-MAD (12 atoms): 33 s on 16 vCPUs (AMD EPYC).", "r²SCAN single points of the perfect crystal, in the DFT code (22 atoms): 325 s on 8 vCPUs (AMD EPYC).", "r²SCAN relaxations and single points along a slip, in the DFT code, 4 runs (22 atoms): 520 to 5,766 s each on 16 vCPUs (AMD EPYC, Intel Xeon, Intel Xeon 6975P-C).", "PBEsol search for the perfect crystal's volume, in the DFT code (2 atoms): 12 s on 8 vCPUs (AMD EPYC).", "PBEsol single points on r²SCAN's structures, in the DFT code (22 atoms): 336 s on 16 vCPUs (AMD EPYC).", "RPBE search for the perfect crystal's volume, in the DFT code (2 atoms): 15 s on 8 vCPUs (AMD EPYC).", "RPBE single points on r²SCAN's structures, in the DFT code (22 atoms): 577 s on 16 vCPUs (Intel Xeon).", "LDA search for the perfect crystal's volume, in the DFT code (2 atoms): 12 s on 8 vCPUs (AMD EPYC).", "LDA single points on r²SCAN's structures, in the DFT code (22 atoms): 276 s on 16 vCPUs (AMD EPYC)."]}